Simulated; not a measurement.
{"formula": "Ba3ScIrO6", "space_group": "R-3c", "property": "infrared spectrum", "method": {"name": "r²SCAN, from the harmonic vibrations at Γ and the Born charges", "program": "dft", "known_error": "In our tests of r²SCAN on 200 measured infrared and Raman lines of 41 crystals, half of the frequencies were within 1.6% and nine in ten within 7%, soft ones worst, but no intensity was compared with a measurement."}, "notes": ["By symmetry, the optical modes are 4A1g + 10Eg, seen in Raman spectra alone; 6A2u + 11Eu, seen in infrared spectra alone; and 5A1u + 6A2g, seen in neither.", "Only a few kinds of bond are examined in naming a mode's motion, so it may also stretch others.", "The lines are at their harmonic, transverse frequencies. Stability away from Γ wasn't calculated. Intensities are areas, averaged over directions and for a mole of the formula as it's written. A relative one has the largest as 100, and is null where symmetry forbids the line. Brackets give the direction of the field that is absorbed. Only the main shares of the kinetic energy are given.", "The values leave out spin–orbit coupling.", "The remaining notes are on the crystal's structure and ground state.", "In our tests on compounds of Rh, Ir, Pd, Pt or Au with oxygen or a halogen, the gap in r²SCAN was typically 30 to 50% narrower than HSE06's, which may itself be too wide.", "With spin–orbit coupling a gap in r²SCAN is usually too narrow, so it needn't be nearer the real one than the gap without."], "caution": "Some of these results are doubtful; see the notes after them.", "values": {"infrared_active_lines": 17, "strongest_line_cm-1": 387, "its_intensity_km_per_mol": 2073, "total_intensity_km_per_mol": 7373, "highest_polar_longitudinal_frequency_cm-1": 596, "lines": [{"frequency_cm-1": 87, "symmetry": "A2g", "relative_intensity": null, "raman_active": false, "kinetic_energy": "Ba 99%"}, {"frequency_cm-1": 87, "symmetry": "Eg", "relative_intensity": null, "raman_active": true, "kinetic_energy": "Ba 99%"}, {"frequency_cm-1": 89, "symmetry": "A2u (∥ c)", "relative_intensity": 0, "raman_active": false, "kinetic_energy": "Ba 94%"}, {"frequency_cm-1": 94, "symmetry": "A1g", "relative_intensity": null, "raman_active": true, "kinetic_energy": "Ba 99%"}, {"frequency_cm-1": 95, "symmetry": "Eu (⊥ c)", "relative_intensity": 0, "raman_active": false, "kinetic_energy": "Ba 99%"}, {"frequency_cm-1": 103, "symmetry": "A2u (∥ c)", "relative_intensity": 7, "raman_active": false, "kinetic_energy": "Ba 49%, Ir 36%"}, {"frequency_cm-1": 112, "symmetry": "Eu (⊥ c)", "relative_intensity": 0, "raman_active": false, "kinetic_energy": "Ir 68%, Ba 19%"}, {"frequency_cm-1": 115, "symmetry": "Eg", "relative_intensity": null, "raman_active": true, "kinetic_energy": "Ba 93%"}, {"frequency_cm-1": 121, "symmetry": "A2g", "relative_intensity": null, "raman_active": false, "kinetic_energy": "Ba 93%"}, {"frequency_cm-1": 133, "symmetry": "Eu (⊥ c)", "relative_intensity": 32, "raman_active": false, "kinetic_energy": "Ir 47%, Ba 45%"}, {"frequency_cm-1": 137, "symmetry": "A1u", "relative_intensity": null, "raman_active": false, "kinetic_energy": "Ba 96%"}, {"frequency_cm-1": 139, "symmetry": "Eu (⊥ c)", "relative_intensity": 6, "raman_active": false, "kinetic_energy": "Ba 76%, Ir 20%"}, {"frequency_cm-1": 140, "symmetry": "Eg", "relative_intensity": null, "raman_active": true, "kinetic_energy": "Ba 92%"}, {"frequency_cm-1": 178, "symmetry": "A1u", "relative_intensity": null, "raman_active": false, "kinetic_energy": "Ir 86%"}, {"frequency_cm-1": 202, "symmetry": "Eg", "relative_intensity": null, "raman_active": true, "kinetic_energy": "O 59%, Sc 28%"}, {"frequency_cm-1": 206, "symmetry": "A1g", "relative_intensity": null, "raman_active": true, "kinetic_energy": "O 99%"}, {"frequency_cm-1": 207, "symmetry": "A2g", "relative_intensity": null, "raman_active": false, "kinetic_energy": "O 98%"}, {"frequency_cm-1": 248, "symmetry": "A2g", "relative_intensity": null, "raman_active": false, "kinetic_energy": "Sc 47%, O 46%"}, {"frequency_cm-1": 248, "symmetry": "Eu (⊥ c)", "relative_intensity": 8, "raman_active": false, "kinetic_energy": "Sc 61%, O 21%"}, {"frequency_cm-1": 260, "symmetry": "A2u (∥ c)", "relative_intensity": 4, "raman_active": false, "kinetic_energy": "O 92%"}, {"frequency_cm-1": 262, "symmetry": "Eg", "relative_intensity": null, "raman_active": true, "kinetic_energy": "O 94%"}, {"frequency_cm-1": 269, "symmetry": "A2u (∥ c)", "relative_intensity": 37, "raman_active": false, "kinetic_energy": "Sc 66%, O 19%"}, {"frequency_cm-1": 272, "symmetry": "A1u", "relative_intensity": null, "raman_active": false, "kinetic_energy": "O 99%"}, {"frequency_cm-1": 311, "symmetry": "Eu (⊥ c)", "relative_intensity": 3, "raman_active": false, "kinetic_energy": "O 92%"}, {"frequency_cm-1": 329, "symmetry": "Eg", "relative_intensity": null, "raman_active": true, "kinetic_energy": "O 94%"}, {"frequency_cm-1": 351, "symmetry": "Eg", "relative_intensity": null, "raman_active": true, "kinetic_energy": "O 94%", "motion": "stretches Sc–O"}, {"frequency_cm-1": 365, "symmetry": "Eu (⊥ c)", "relative_intensity": 14, "raman_active": false, "kinetic_energy": "O 92%"}, {"frequency_cm-1": 370, "symmetry": "Eg", "relative_intensity": null, "raman_active": true, "kinetic_energy": "O 54%, Sc 44%", "motion": "stretches Sc–O"}, {"frequency_cm-1": 371, "symmetry": "Eu (⊥ c)", "relative_intensity": 0, "raman_active": false, "kinetic_energy": "O 96%"}, {"frequency_cm-1": 387, "symmetry": "A2u (∥ c)", "relative_intensity": 100, "raman_active": false, "kinetic_energy": "O 79%", "motion": "stretches Sc–O"}, {"frequency_cm-1": 388, "symmetry": "Eu (⊥ c)", "relative_intensity": 25, "raman_active": false, "kinetic_energy": "O 83%, Sc 16%", "motion": "stretches Sc–O"}, {"frequency_cm-1": 396, "symmetry": "A2g", "relative_intensity": null, "raman_active": false, "kinetic_energy": "O 54%, Sc 45%", "motion": "stretches Sc–O"}, {"frequency_cm-1": 466, "symmetry": "A1g", "relative_intensity": null, "raman_active": true, "kinetic_energy": "O 100%", "motion": "stretches Sc–O"}, {"frequency_cm-1": 471, "symmetry": "Eu (⊥ c)", "relative_intensity": 9, "raman_active": false, "kinetic_energy": "O 89%", "motion": "stretches Ir–O"}, {"frequency_cm-1": 471, "symmetry": "A2u (∥ c)", "relative_intensity": 15, "raman_active": false, "kinetic_energy": "O 87%", "motion": "stretches Ir–O"}, {"frequency_cm-1": 495, "symmetry": "A1u", "relative_intensity": null, "raman_active": false, "kinetic_energy": "O 90%", "motion": "stretches Ir–O"}, {"frequency_cm-1": 515, "symmetry": "A1u", "relative_intensity": null, "raman_active": false, "kinetic_energy": "O 100%"}, {"frequency_cm-1": 519, "symmetry": "Eu (⊥ c)", "relative_intensity": 94, "raman_active": false, "kinetic_energy": "O 88%", "motion": "stretches Ir–O"}, {"frequency_cm-1": 527, "symmetry": "Eg", "relative_intensity": null, "raman_active": true, "kinetic_energy": "O 100%", "motion": "stretches Ir–O"}, {"frequency_cm-1": 556, "symmetry": "Eg", "relative_intensity": null, "raman_active": true, "kinetic_energy": "O 99%", "motion": "stretches Ir–O"}, {"frequency_cm-1": 563, "symmetry": "A2g", "relative_intensity": null, "raman_active": false, "kinetic_energy": "O 99%", "motion": "stretches Ir–O"}, {"frequency_cm-1": 586, "symmetry": "A1g", "relative_intensity": null, "raman_active": true, "kinetic_energy": "O 100%", "motion": "stretches Ir–O"}]}, "structure": {"cell": {"a": 10.187, "c": 11.353}, "sites": [["Ba", "18e", 0.3679, 0, 0.25], ["Sc", "6a", 0, 0, 0.25], ["Ir", "6b", 0, 0, 0], ["O", "36f", 0.0181, 0.1633, 0.3789]], "relaxed_in": "r²SCAN", "starting_structure": "a guess, made by putting other elements into another crystal's structure, and relaxing or resizing it with learned potentials"}, "ground_state": {"method": "r²SCAN", "program": "dft", "energy_above_hull_meV_per_atom": 0, "magnetic_order": "none"}, "notes_on_the_results": {"notes": ["The second strongest line, at 519 cm⁻¹, is 94% as strong as the strongest, so a small error could make them change places.", "The Born charges, as means over directions and each element's atoms, are 2.97 for Ba, 3.50 for Sc, 0.82 for Ir and −2.20 for O. A line's dipole needn't follow from the mean Born charges, since their principal values run from 2.36 to 3.42 for Ba, from 2.10 to 6.30 for Sc, from 0.57 to 1.34 for Ir and from −3.00 to −1.53 for O."]}, "run_times": {"this_property": ["r²SCAN DFPT Γ-point phonons, permittivity and Born charges with their ground state (22 atoms, 54 k-points, further k-points of its own for the field's response): 1.8 min on 16 vCPUs (AMD EPYC)."]}}